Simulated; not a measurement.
{"formula": "LaAg2O4", "space_group": "C2/c", "property": "phonon spectrum", "method": {"name": "harmonic phonons by finite displacements in r²SCAN", "program": "The DFT code for the forces and phonopy 4.13 for the interpolation, with our own scripts for the force constants and sums", "known_error": "In our tests of r²SCAN on magnetic insulators, mostly with a U, the highest optical frequency at Γ, without any longitudinal shift, was typically 1% from the measured one and at worst 35% (17 crystals), and the entropy, which lacks the spins' part, up to 22% too low (4)."}, "notes": ["The force constants are from frozen waves at 6 distinct wavevectors, on a superlattice that is at least 12 Å across.", "The LO–TO splitting is from Born charges and ε∞ found by perturbation theory with PBEsol+U, on the crystal as relaxed in PBEsol+U, with a U of 5 eV on Ag, so the longitudinal modes and the highest frequency are less sure than the rest.", "The optical frequencies at Γ are without the shift of the longitudinal modes.", "The sums over the modes are given whether or not the crystal survives to each temperature, and leave out anharmonicity, thermal expansion and the spins' part.", "An instability between the calculated wavevectors could be missed, as could a weak one to a uniform strain.", "The Debye temperature is that of a Debye spectrum with the same mean frequency, and can lie far from the usual one, which rests on the sound waves.", "The dispersion's lines are in the reciprocal axes of the conventional cell, and run from Γ up to the wave that doubles the primitive cell. A point with * is interpolated, which is least sure for the lowest branches, and can make a real mode imaginary. At ζ = 0 the longitudinal modes have their shift for that direction.", "Wavevectors q are in the reciprocal axes of the conventional cell. After ≡ comes the shortest equivalent one.", "The remaining notes are on the crystal's structure and ground state.", "r²SCAN can choose the wrong magnetic order, or give one to a crystal that really has none."], "caution": "The crystal's structure or ground state is in some doubt; see the notes after the results.", "structure": {"cell": {"a": 8.47, "b": 10.373, "c": 6.054, "beta": 133.45}, "sites": [["Ag", "4a", 0, 0, 0], ["Ag", "4c", 0.25, 0.25, 0], ["La", "4e", 0, 0.3754, 0.25], ["O", "8f", 0.1593, 0.181, 0.2086], ["O", "8f", 0.2002, 0.4256, 0.0878]], "relaxed_in": "r²SCAN", "starting_structure": "a guess, made by putting other elements into another crystal's structure, and relaxing or resizing it with learned potentials"}, "values": {"has_imaginary_modes": false, "highest_frequency_cm-1": 580, "optical_frequencies_at_gamma_cm-1": [101, 112, 117, 121, 124, 133, 134, 137, 140, 148, 150, 152, 184, 189, 211, 241, 259, 269, 269, 296, 306, 308, 336, 345, 380, 384, 388, 422, 424, 432, 443, 467, 470, 487, 512, 517, 530, 538, 556], "highest_longitudinal_frequency_at_gamma_cm-1": 575, "frequencies_at_zone_boundary_cm-1": {"q = (1/2, 1/2, 1/2)": [60, 79, 79, 86, 89, 110, 116, 118, 124, 130, 139, 142, 145, 157, 158, 162, 181, 205, 238, 265, 269, 300, 303, 312, 318, 333, 341, 357, 383, 394, 410, 414, 419, 469, 471, 496, 509, 511, 515, 525, 541, 580], "q = (1/2, 1/2, 0)": [67, 76, 76, 84, 90, 103, 112, 120, 133, 133, 138, 144, 147, 153, 157, 162, 179, 206, 243, 266, 270, 296, 296, 311, 323, 335, 342, 355, 381, 390, 422, 424, 426, 471, 478, 488, 491, 509, 532, 534, 540, 549], "q = (1, 0, 0) ≡ (0, 1, 0)": [73, 74, 79, 84, 104, 113, 115, 116, 128, 129, 132, 136, 136, 154, 161, 168, 174, 174, 252, 280, 283, 300, 308, 314, 318, 320, 335, 360, 381, 390, 392, 413, 424, 473, 477, 506, 506, 510, 511, 527, 545, 574], "q = (0, 0, 1/2)": [82, 82, 87, 87, 98, 98, 107, 107, 128, 128, 130, 130, 142, 142, 174, 174, 192, 192, 262, 262, 271, 271, 315, 315, 325, 325, 343, 343, 376, 376, 405, 405, 474, 474, 478, 478, 503, 503, 533, 533, 543, 543], "q = (1, 0, 1/2)": [83, 83, 86, 86, 103, 103, 109, 109, 120, 120, 136, 136, 148, 148, 167, 167, 192, 192, 255, 255, 289, 289, 309, 309, 317, 317, 337, 337, 402, 402, 406, 406, 448, 448, 474, 474, 503, 503, 537, 537, 559, 559]}, "dispersion_cm-1": {"(ζ, 0, 0)": {"ζ = 0": [0, 0, 0, 101, 112, 117, 124, 130, 134, 137, 138, 140, 148, 150, 152, 185, 193, 211, 241, 259, 269, 269, 303, 306, 319, 336, 345, 380, 384, 422, 422, 429, 432, 443, 467, 470, 487, 512, 520, 530, 540, 556], "ζ = 1/2*": [58, 60, 88, 91, 97, 102, 107, 115, 118, 131, 138, 143, 154, 155, 167, 173, 181, 189, 244, 266, 278, 286, 303, 313, 316, 342, 343, 355, 384, 392, 394, 426, 459, 461, 474, 488, 497, 497, 525, 530, 547, 554], "ζ = 1": [73, 74, 79, 84, 104, 113, 115, 116, 128, 129, 132, 136, 136, 154, 161, 168, 174, 174, 252, 280, 283, 300, 308, 314, 318, 320, 335, 360, 381, 390, 392, 413, 424, 473, 477, 506, 506, 510, 511, 527, 545, 574]}, "(0, ζ, 0)": {"ζ = 0": [0, 0, 0, 101, 114, 117, 121, 124, 133, 134, 140, 140, 148, 150, 158, 184, 189, 221, 241, 259, 269, 269, 296, 306, 308, 345, 345, 381, 384, 388, 424, 425, 432, 451, 467, 470, 487, 512, 517, 538, 556, 569], "ζ = 1/2*": [36, 40, 94, 97, 111, 116, 116, 117, 122, 132, 137, 138, 140, 146, 153, 177, 179, 204, 254, 259, 275, 286, 297, 314, 319, 329, 334, 377, 384, 391, 408, 421, 422, 463, 474, 485, 489, 514, 525, 537, 544, 570], "ζ = 1": [73, 74, 79, 84, 104, 113, 115, 116, 128, 129, 132, 136, 136, 154, 161, 168, 174, 174, 252, 280, 283, 300, 308, 314, 318, 320, 335, 360, 381, 390, 392, 413, 424, 473, 477, 506, 506, 510, 511, 527, 545, 574]}, "(0, 0, ζ)": {"ζ = 0": [0, 0, 0, 101, 112, 117, 124, 129, 133, 134, 137, 140, 148, 150, 152, 187, 195, 211, 241, 259, 269, 269, 306, 308, 315, 336, 345, 380, 384, 401, 422, 432, 437, 443, 467, 470, 487, 512, 530, 532, 540, 556], "ζ = 1/4*": [42, 43, 84, 100, 105, 109, 114, 116, 121, 126, 134, 136, 140, 158, 164, 180, 188, 204, 244, 265, 268, 277, 309, 316, 320, 336, 337, 365, 381, 394, 398, 416, 456, 466, 473, 475, 496, 505, 530, 535, 544, 548], "ζ = 1/2": [82, 82, 87, 87, 98, 98, 107, 107, 128, 128, 130, 130, 142, 142, 174, 174, 192, 192, 262, 262, 271, 271, 315, 315, 325, 325, 343, 343, 376, 376, 405, 405, 474, 474, 478, 478, 503, 503, 533, 533, 543, 543]}}, "density_of_states": {"bin_width_cm-1": 40, "percent_of_modes": [1, 4, 14, 15, 8, 1, 7, 9, 7, 6, 6, 6, 8, 7, 1]}, "mean_frequency_cm-1": 284, "mean_frequency_by_element_cm-1": {"Ag": 173, "La": 127, "O": 379}, "debye_temperature_of_the_mean_frequency_K": 546, "widest_gap_cm-1": 17, "branch_groups": [{"branches": 18, "range_cm-1": [0, 221], "kinetic_energy_percent": {"Ag": 57, "La": 32, "O": 10}}, {"branches": 24, "range_cm-1": [238, 580], "kinetic_energy_percent": {"O": 92}}], "zero_point_energy_meV_per_atom": 52.9, "vibrational_free_energy_meV_per_atom": {"50 K": 53, "100 K": 50, "200 K": 38, "298 K": 17, "600 K": -85, "1000 K": -278}, "vibrational_entropy_J_per_K_mol_atoms": {"50 K": 2.0, "100 K": 6.9, "200 K": 16.4, "298 K": 24.1, "600 K": 39.8, "1000 K": 52.2}, "isochoric_heat_capacity_J_per_K_mol_atoms": {"50 K": 4.3, "100 K": 10.1, "200 K": 17.4, "298 K": 20.8, "600 K": 23.7, "1000 K": 24.5}, "isochoric_specific_heat_at_298_K_J_per_g_K": 0.348, "mean_on_site_force_constant_N_per_m": {"Ag": 283, "La": 151, "O": 149}, "rms_displacement_along_one_axis_at_298_K_Å": {"Ag": 0.075, "La": 0.075, "O": 0.089}, "rms_displacement_along_one_axis_at_0_K_Å": {"Ag": 0.035, "La": 0.033, "O": 0.058}, "rms_displacement_by_axis_at_298_K_Å": {"Ag": {"a": 0.08, "b": 0.068, "c": 0.08}, "La": {"a": 0.077, "b": 0.071, "c": 0.076}, "O": {"a": 0.093, "b": 0.079, "c": 0.091}}}, "ground_state": {"method": "r²SCAN", "program": "dft", "energy_above_hull_meV_per_atom": 0, "magnetic_order": "antiferromagnetic"}, "notes_on_the_results": {"notes": ["The zone's boundary is listed only where a wave doubles the cell. The softest mode there has 57% of its kinetic energy on La, 27% on Ag and 16% on O.", "The forces are those of its calculated antiferromagnetic order at 0 K.", "The remaining notes are on the crystal's structure and ground state.", "Without a U, the gap in r²SCAN of a compound with moments on an open d shell can be several times too narrow."]}, "run_times": {"this_property": ["r²SCAN single point, 110 runs (spin-polarised): from 29 s (14 atoms, 288 k-points) to 2.5 min (28 atoms, 144 k-points) on 16 vCPUs, summing to 2.7 h.", "PBEsol+U single point, 4 runs (14 atoms, spin-polarised): from 6 s (3×3×3 k-mesh, light settings) to 18 s (60 k-points) on 4 vCPUs (AMD EPYC), summing to 47 s.", "PBEsol+U single point, 2 runs (14 atoms, spin-polarised): 11 s (6×6×6 k-mesh) and 18 s (192 k-points) on 16 vCPUs (AMD EPYC).", "PBEsol+U search for the lowest filling of the orbitals, 2 runs (14 atoms, 16 k-points, spin-polarised, light settings): 7 to 19 s each on 4 vCPUs (AMD EPYC).", "PBEsol+U relaxation (14 atoms, 5×5×5 k-mesh, spin-polarised, 7 steps): 22 s on 16 vCPUs (AMD EPYC).", "PBEsol+U single point with band energies, 2 runs (14 atoms, 192 k-points, spin-polarised): 22 s (bands at 119 k-points) and 39 s (bands at 345 k-points) on 16 vCPUs (AMD EPYC).", "PBEsol+U DFPT permittivity and Born charges with their ground state (14 atoms, 192 k-points, further k-points of its own for the field's response, spin-polarised): 2.6 min on 16 vCPUs (AMD EPYC).", "phonopy, phonon spectrum and thermal properties from given force constants (14 atoms): 11 s on 4 vCPUs (Intel Xeon).", "phonopy, phonon density of states from given force constants (14 atoms): 5 s on 4 vCPUs (Intel Xeon).", "phonopy, phonon dispersion from given force constants (14 atoms): 1 s on 4 vCPUs (Intel Xeon).", "Together these used 44 vCPU-hours."]}}